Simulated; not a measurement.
{"material": "I-42m Cu₂CdSnTe₄(001) on Ibam SiS₂(010)", "family": "junctions of semiconductors and insulators", "design": {"substrate": "SiS2", "film": "Cu2CdSnTe4", "fit": 1}, "method": "One abrupt interface between two stoichiometric slabs in vacuum, at 0 K, with the film strained to the substrate. Indices are on the axes of each space group's standard setting. Each crystal was relaxed beforehand in r²SCAN+rVV10 in VASP. The learned potential PET-MAD ranked its faces and endings, and with D3 chose the arrangement, and but for magnetic metals and some other magnets set the film's thinning and inner displacements and each slab's far face, which DFT holds as they are. r²SCAN+rVV10 in our DFT code (PAW, 480 eV, dipole correction) relaxed up to 6 Å on each side of the interface, and the same atoms of each slab alone, for up to three pairs of endings. The values are those of the pair with the highest work of separation less the cost of its two cuts, which is the potential's less what the bare slabs gain in DFT. Band edges are those of the unstrained bulk crystals in HSE06, plus any spin–orbit shift from r²SCAN in VASP, lined up by the atoms' potentials in each slab's middle, and followed to the interface along any field there.", "check_against_measurements": {"summary": "The valence offsets were compared with published measurements on 103 pairs, whatever face was measured, and the conduction offsets on 40, many of them derived from measured gaps. They were 0.91 and 0.93 eV off (root mean square). Half of the valence offsets were within 0.38 eV, but 19 missed by over 1 eV, and the worst by 3.9 eV. Sorted afterwards, those with a face that is said to be made neutral by a partly filled plane, or with a warning of a field, did no better than predicting no change, and those with a gap of over 6 eV were about 1.2 eV off. The work and the dipole are unchecked. About a fifth of the library was added after this comparison: most of its magnets, ordered alloys and semimetals, every crystal of over 24 atoms, and those with Pr, Nd or a noble gas.", "properties": {"valence offset": {"bar": "missed, with a mean error in a change of 0.92 eV, against a bar of 0.35 and 1.76 for predicting no change", "least_change_taken_as_resolved": "0.95 eV"}, "conduction offset": {"bar": "missed, with a mean error in a change of 0.70 eV, against a bar of 0.35 and 1.42 for predicting no change", "least_change_taken_as_resolved": "0.95 eV"}}}, "warnings": ["Spin–orbit coupling may close or invert Cu₂CdSnTe₄'s gap, which these edges don't allow for, so they may be out by a few tenths of an eV.", "Nothing tests how far the two crystals would react in time, or whether this interface could be grown. Other faces, endings or oxygen contents can give very different values."], "caution": "Some of these results are doubtful; see the notes after them.", "substrate": {"formula": "SiS2", "space_group": "Ibam", "lattice_lengths_A": [5.58, 9.494, 5.525], "face": "(010)", "cells_in_the_ending": 1, "outer_planes_before_relaxing": "S₂, Si₂ at 1.1 Å, S₂ at 2.3 Å", "on_the_relaxed_bare_face": "each element's outermost atom lies at a depth of 0.0 Å for S and 1.2 Å for Si", "hse06_gap_eV": 3.88, "r2scan_rvv10_gap_without_spin_orbit_coupling_eV": 3.13, "spin_orbit_coupling_included": false, "bare_ionisation_energy_eV": 6.88, "bare_electron_affinity_eV": 3.01}, "film": {"formula": "Cu2CdSnTe4", "space_group": "I-42m", "lattice_lengths_A": [6.214, 6.214, 12.35], "face": "(001)", "cells_in_the_ending": 1, "outer_planes_before_relaxing": "Cu, Te₂ at 1.3 Å (the cut goes through a plane of Cu₂, and leaves it partly filled, with Cu)", "on_the_relaxed_bare_face": "each element's outermost atom lies at a depth of 0.0 Å for Te, 0.0 Å for Cu, 1.7 Å for Cd and 1.8 Å for Sn", "note": "The lattice lengths are the unstrained crystal's, and the bare levels the strained film's.", "hse06_gap_eV": 0.51, "r2scan_rvv10_gap_without_spin_orbit_coupling_eV": 0.17, "spin_orbit_coupling_included": true, "bare_ionisation_energy_eV": 4.86, "bare_electron_affinity_eV": 4.35}, "fit": "4 cells of Cu₂CdSnTe₄(001) on 5 of SiS₂(010), with [100] along [10-2], in 154.1 Å² and 248 atoms; the film is strained by +0.4% and −0.6% in the plane and +0.2% along its normal", "values": {"valence_offset_eV": 2.62, "conduction_offset_eV": -0.74, "work_of_separation_J_per_m2": 0.17, "shortest_distance_across_A": 2.36, "interface_dipole_eV": 0.6, "alignment": "straddling (type I), with the lower conduction edge in Cu₂CdSnTe₄ and the higher valence edge in Cu₂CdSnTe₄"}, "standard_errors": {}, "definitions": {"valence_offset_eV": "The film's valence edge less the substrate's.", "conduction_offset_eV": "The film's conduction edge less the substrate's.", "work_of_separation_J_per_m2": "The energy to part the interface into two relaxed slabs, with the film still strained.", "shortest_distance_across_A": "The shortest distance between an atom of the substrate and one of the film.", "interface_dipole_eV": "How far joining raises the film's levels against the substrate's, from where a common vacuum level puts them."}, "search": ["the learned potential PET-MAD, with D3's dispersion, relaxed 32 placings, and has a work of separation of 0.22 J/m² for this one", "SiS₂ ends, before relaxing and in one cell of its face, in S₂, Si₂ at 1.1 Å, S₂ at 2.3 Å", "Cu₂CdSnTe₄ ends, before relaxing and in one cell of its face, in Cu, Te₂ at 1.3 Å (the cut goes through a plane of Cu₂, and leaves it partly filled, with Cu)"], "other_endings": [], "bonding": "shortest distance across 2.36 Å (Cu–S, the film's atom first); contacts within 1.17 times their covalent radii and 0.7 Å of both atoms' shortest: Cu–S 1.9 per nm² at 2.36–2.39 Å", "structure": {"cell_A": [[-11.049, 5.58, 0.0], [-5.525, -11.159, 0.0], [0.0, 0.0, 56.0]], "symbols": "S S Si Si S S S S Si Si S S S S Si Si S S S S Si Si S S S S Si Si S S S S Si Si S S S S Si Si S S S S Si Si S S S S Si Si S S S S Si Si S S S S Si Si S S S S Si Si S S S S Si Si S S S S Si Si S S S S Si Si S S S S Si Si S S S S Si Si S S S S Si Si S S S S Si Si S S S S Si Si S S Cu Te Te Cd Sn Te Te Cu Cu Te Te Cd Sn Te Te Cu Cu Te Te Cd Sn Te Te Cu Cu Te Te Cd Sn Te Te Cu Cu Te Te Cd Sn Te Te Cu Cu Te Te Cd Sn Te Te Cu Cu Te Te Cd Sn Te Te Cu Cu Te Te Cd Sn Te Te Cu Cu Te Te Cd Sn Te Te Cu Cu Te Te Cd Sn Te Te Cu Cu Te Te Cd Sn Te Te Cu Cu Te Te Cd Sn Te Te Cu Cu Te Te Cd Sn Te Te Cu Cu Te Te Cd Sn Te Te Cu Cu Te Te Cd Sn Te Te Cu Cu Te Te Cd Sn Te Te Cu", "substrate_atoms": 120, "positions_from_the_learned_potential_A": [[-11.05, -1.64, 7.07], [-8.29, -3.93, 7.07], [-6.91, -2.79, 8.22], [-9.67, -2.79, 8.22], [-11.05, -3.95, 9.36], [-8.29, -1.63, 9.37], [-8.29, -4.41, 11.93], [-11.05, -1.17, 11.93], [-9.67, -0.0, 13.06], [-6.91, -0.0, 13.06], [-8.29, -1.17, 14.19], [-11.05, -4.41, 14.19], [-11.05, -1.62, 16.68], [-8.29, -3.96, 16.68], [-6.91, -2.79, 17.81], [-9.67, -2.79, 17.81], [-11.05, -3.96, 18.94], [-8.29, -1.62, 18.94], [-8.25, -4.5, 21.44], [-10.98, -1.11, 21.41], [-9.66, -5.59, 22.59], [-6.87, -5.63, 22.61], [-8.28, -1.13, 23.76], [-5.48, -4.51, 23.77], [-11.05, 3.94, 7.07], [-8.29, 1.65, 7.07], [-6.91, 2.79, 8.22], [-9.67, 2.79, 8.22], [-11.05, 1.63, 9.36], [-8.29, 3.95, 9.37], [-8.29, 1.17, 11.93], [-11.05, 4.41, 11.93], [-15.19, -5.58, 13.06], [-12.43, -5.58, 13.06], [-13.81, -6.75, 14.19], [-11.05, 1.17, 14.19], [-11.05, 3.96, 16.68], [-8.29, 1.62, 16.68], [-6.91, 2.79, 17.81], [-9.67, 2.79, 17.81], [-11.05, 1.62, 18.94], [-8.29, 3.96, 18.94], [-8.27, 1.27, 21.57], [-10.88, 4.44, 21.55], [-9.65, 0.03, 22.62], [-6.88, 0.01, 22.61], [-13.8, -6.27, 24.08], [-5.43, 1.06, 23.75], [-5.53, -1.64, 7.07], [-2.76, -3.93, 7.07], [-1.38, -2.79, 8.22], [-4.15, -2.79, 8.22], [-5.53, -3.95, 9.36], [-2.77, -1.63, 9.37], [-2.76, -4.41, 11.93], [-5.52, -1.17, 11.93], [-4.14, -0.0, 13.06], [-1.38, -0.0, 13.06], [-2.76, -1.17, 14.19], [-5.52, -4.41, 14.19], [-5.52, -1.62, 16.68], [-2.76, -3.96, 16.68], [-12.43, 2.79, 17.81], [-4.14, -2.79, 17.81], [-5.52, -3.96, 18.94], [-2.76, -1.62, 18.94], [-2.77, -4.46, 21.45], [-5.59, -1.18, 21.4], [-4.13, -5.66, 22.56], [-12.45, -0.08, 22.55], [-2.7, -1.27, 23.53], [-11.12, 1.08, 23.79], [-11.05, -7.22, 7.07], [-8.29, -9.51, 7.07], [-6.91, -8.37, 8.22], [-9.67, -8.37, 8.22], [-5.53, 1.63, 9.36], [-8.29, -7.21, 9.37], [-2.76, 1.17, 11.93], [-11.05, -6.75, 11.93], [-9.67, -5.58, 13.06], [-6.91, -5.58, 13.06], [-8.29, -6.75, 14.19], [-5.52, 1.17, 14.19], [-11.05, -7.2, 16.68], [-8.29, -9.54, 16.68], [-6.91, -8.37, 17.81], [-9.67, -8.37, 17.81], [-5.52, 1.62, 18.94], [-8.29, -7.2, 18.94], [-2.78, 1.12, 21.34], [-11.15, -6.77, 21.61], [-4.13, -0.08, 22.49], [-1.37, 0.01, 22.48], [-8.3, -6.79, 23.76], [-5.65, -9.8, 23.6], [-5.53, -7.22, 7.07], [-13.81, -3.93, 7.07], [-12.43, -2.79, 8.22], [-4.15, -8.37, 8.22], [-5.53, -9.53, 9.36], [-13.81, -1.63, 9.37], [-13.81, -4.41, 11.93], [-5.52, -6.75, 11.93], [-4.14, -5.58, 13.06], [-12.43, -0.0, 13.06], [-13.81, -1.17, 14.19], [-5.52, -9.99, 14.19], [-5.52, -7.2, 16.68], [-13.81, -3.96, 16.68], [-12.43, -2.79, 17.81], [-15.19, -2.79, 17.81], [-5.52, -9.54, 18.94], [-13.81, -1.62, 18.94], [-13.76, -4.36, 21.45], [-5.54, -6.78, 21.43], [-15.19, -5.37, 22.66], [-12.39, -5.41, 22.69], [-13.8, -1.31, 23.62], [-10.91, -4.27, 23.69], [-9.91, -3.23, 48.92], [-10.6, -0.91, 48.93], [-14.74, -2.76, 48.93], [-12.67, -1.84, 47.21], [-11.29, -6.02, 47.14], [-11.97, -3.93, 45.41], [-13.37, 0.26, 45.41], [-14.05, -4.62, 44.07], [-9.91, -3.23, 44.08], [-14.72, -2.52, 42.75], [-10.61, -1.15, 42.75], [-11.29, -6.02, 40.98], [-12.67, -1.84, 40.98], [-13.35, 0.24, 39.23], [-11.98, -3.91, 39.23], [-9.9, -3.23, 37.89], [-14.05, -4.62, 37.89], [-10.58, -1.13, 36.56], [-14.76, -2.54, 36.56], [-12.67, -1.84, 34.8], [-11.29, -6.02, 34.8], [-11.97, -3.95, 33.05], [-13.36, 0.27, 33.05], [-14.05, -4.62, 31.7], [-9.91, -3.23, 31.7], [-14.76, -2.54, 30.4], [-10.61, -1.14, 30.36], [-11.32, -5.9, 28.54], [-12.74, -1.77, 28.65], [-13.45, 0.29, 26.93], [-11.95, -3.73, 26.85], [-13.97, -5.0, 26.11], [-4.39, -6.02, 48.92], [-5.08, -3.7, 48.93], [-9.21, -5.55, 48.93], [-7.14, -4.63, 47.21], [-5.76, -8.81, 47.14], [-6.44, -6.72, 45.41], [-7.84, -2.53, 45.41], [-8.52, -7.41, 44.07], [-4.38, -6.02, 44.08], [-9.2, -5.31, 42.75], [-5.09, -3.94, 42.75], [-5.76, -8.81, 40.98], [-7.14, -4.63, 40.98], [-7.82, -2.55, 39.23], [-6.46, -6.7, 39.23], [-4.38, -6.02, 37.89], [-8.52, -7.41, 37.89], [-5.06, -3.92, 36.56], [-9.23, -5.33, 36.56], [-7.14, -4.63, 34.8], [-5.76, -8.81, 34.8], [-6.44, -6.74, 33.05], [-7.84, -2.52, 33.05], [-8.52, -7.41, 31.7], [-4.38, -6.02, 31.7], [-9.22, -5.34, 30.39], [-5.09, -3.93, 30.39], [-5.73, -8.95, 28.57], [-7.11, -4.76, 28.66], [-8.03, -2.84, 26.87], [-6.13, -6.69, 26.94], [-8.43, -7.18, 26.11], [-7.15, 2.35, 48.92], [-13.36, -6.48, 48.93], [-11.98, 2.82, 48.93], [-9.91, 3.74, 47.21], [-8.52, -0.44, 47.14], [-9.21, 1.65, 45.41], [-16.13, -5.32, 45.41], [-11.29, 0.95, 44.07], [-7.14, 2.35, 44.08], [-11.96, 3.06, 42.75], [-13.38, -6.73, 42.75], [-8.52, -0.44, 40.98], [-9.91, 3.74, 40.98], [-16.11, -5.34, 39.23], [-9.22, 1.67, 39.23], [-7.14, 2.35, 37.89], [-11.29, 0.96, 37.89], [-13.34, -6.71, 36.56], [-12.0, 3.04, 36.56], [-9.9, 3.74, 34.8], [-8.52, -0.44, 34.8], [-9.2, 1.63, 33.05], [-16.13, -5.31, 33.05], [-11.29, 0.95, 31.7], [-7.14, 2.35, 31.7], [-11.93, 3.05, 30.4], [-13.35, -6.71, 30.37], [-8.5, -0.55, 28.52], [-9.85, 3.64, 28.63], [-16.28, -5.58, 26.89], [-8.92, 1.7, 26.86], [-11.17, 0.92, 26.16], [-1.63, -0.44, 48.92], [-7.84, -9.27, 48.93], [-6.45, 0.03, 48.93], [-4.38, 0.95, 47.21], [-3.0, -3.23, 47.14], [-3.68, -1.14, 45.41], [-10.6, -8.11, 45.41], [-5.76, -1.84, 44.07], [-1.62, -0.44, 44.08], [-6.44, 0.27, 42.75], [-7.85, -9.52, 42.75], [-3.0, -3.23, 40.98], [-4.38, 0.95, 40.98], [-10.59, -8.13, 39.23], [-3.7, -1.12, 39.23], [-1.62, -0.44, 37.89], [-5.76, -1.83, 37.89], [-7.82, -9.5, 36.56], [-6.47, 0.25, 36.56], [-4.38, 0.95, 34.8], [-3.0, -3.23, 34.8], [-3.68, -1.16, 33.05], [-10.6, -8.1, 33.05], [-5.76, -1.84, 31.7], [-1.62, -0.44, 31.7], [-6.46, 0.27, 30.36], [-7.85, -9.5, 30.39], [-3.01, -3.13, 28.61], [-4.41, 1.08, 28.64], [-10.64, -8.05, 26.84], [-3.57, -0.92, 26.92], [-5.81, -1.86, 26.86]], "relaxed_positions_A": [[-11.05, -1.64, 7.07], [-8.29, -3.93, 7.07], [-6.91, -2.79, 8.22], [-9.67, -2.79, 8.22], [-11.05, -3.95, 9.36], [-8.29, -1.63, 9.37], [-8.29, -4.41, 11.93], [-11.05, -1.17, 11.93], [-9.67, 0.0, 13.06], [-6.91, 0.0, 13.06], [-8.29, -1.17, 14.19], [-11.05, -4.41, 14.19], [-11.05, -1.62, 16.68], [-8.29, -3.96, 16.68], [-6.91, -2.79, 17.81], [-9.67, -2.79, 17.81], [-11.05, -3.96, 18.94], [-8.29, -1.62, 18.94], [-8.25, -4.5, 21.43], [-10.98, -1.11, 21.4], [-9.66, -5.59, 22.58], [-6.88, -5.62, 22.61], [-8.28, -1.13, 23.74], [-5.48, -4.5, 23.74], [-11.05, 3.94, 7.07], [-8.29, 1.65, 7.07], [-6.91, 2.79, 8.22], [-9.67, 2.79, 8.22], [-11.05, 1.63, 9.36], [-8.29, 3.95, 9.37], [-8.29, 1.17, 11.93], [-11.05, 4.41, 11.93], [-15.19, -5.58, 13.06], [-12.43, -5.58, 13.06], [-13.81, -6.75, 14.19], [-11.05, 1.17, 14.19], [-11.05, 3.96, 16.68], [-8.29, 1.62, 16.68], [-6.91, 2.79, 17.81], [-9.67, 2.79, 17.81], [-11.05, 1.62, 18.94], [-8.29, 3.96, 18.94], [-8.27, 1.27, 21.56], [-10.87, 4.44, 21.54], [-9.65, 0.04, 22.62], [-6.88, 0.01, 22.6], [-13.8, -6.26, 24.09], [-5.43, 1.07, 23.73], [-5.53, -1.64, 7.07], [-2.76, -3.93, 7.07], [-1.38, -2.79, 8.22], [-4.15, -2.79, 8.22], [-5.53, -3.95, 9.36], [-2.77, -1.63, 9.37], [-2.76, -4.41, 11.93], [-5.52, -1.17, 11.93], [-4.14, 0.0, 13.06], [-1.38, 0.0, 13.06], [-2.76, -1.17, 14.19], [-5.52, -4.41, 14.19], [-5.52, -1.62, 16.68], [-2.76, -3.96, 16.68], [-12.43, 2.79, 17.81], [-4.14, -2.79, 17.81], [-5.52, -3.96, 18.94], [-2.76, -1.62, 18.94], [-2.77, -4.46, 21.44], [-5.59, -1.19, 21.4], [-4.14, -5.66, 22.55], [-12.44, -0.08, 22.54], [-2.69, -1.27, 23.51], [-11.12, 1.08, 23.79], [-11.05, -7.22, 7.07], [-8.29, -9.51, 7.07], [-6.91, -8.37, 8.22], [-9.67, -8.37, 8.22], [-5.53, 1.63, 9.36], [-8.29, -7.21, 9.37], [-2.76, 1.17, 11.93], [-11.05, -6.75, 11.93], [-9.67, -5.58, 13.06], [-6.91, -5.58, 13.06], [-8.29, -6.75, 14.19], [-5.52, 1.17, 14.19], [-11.05, -7.2, 16.68], [-8.29, -9.54, 16.68], [-6.91, -8.37, 17.81], [-9.67, -8.37, 17.81], [-5.52, 1.62, 18.94], [-8.29, -7.2, 18.94], [-2.78, 1.12, 21.33], [-11.15, -6.77, 21.61], [-4.13, -0.08, 22.48], [-1.36, 0.01, 22.47], [-8.31, -6.76, 23.76], [-5.65, -9.79, 23.58], [-5.53, -7.22, 7.07], [-13.81, -3.93, 7.07], [-12.43, -2.79, 8.22], [-4.15, -8.37, 8.22], [-5.53, -9.53, 9.36], [-13.81, -1.63, 9.37], [-13.81, -4.41, 11.93], [-5.52, -6.75, 11.93], [-4.14, -5.58, 13.06], [-12.43, 0.0, 13.06], [-13.81, -1.17, 14.19], [-5.52, -9.99, 14.19], [-5.52, -7.2, 16.68], [-13.81, -3.96, 16.68], [-12.43, -2.79, 17.81], [-15.19, -2.79, 17.81], [-5.52, -9.54, 18.94], [-13.81, -1.62, 18.94], [-13.77, -4.35, 21.45], [-5.54, -6.79, 21.43], [-15.18, -5.37, 22.67], [-12.39, -5.4, 22.69], [-13.8, -1.31, 23.6], [-10.91, -4.25, 23.66], [-9.91, -3.23, 48.93], [-10.6, -0.91, 48.93], [-14.74, -2.76, 48.93], [-12.67, -1.84, 47.22], [-11.29, -6.02, 47.14], [-11.97, -3.93, 45.42], [-13.36, 0.26, 45.41], [-14.05, -4.63, 44.08], [-9.9, -3.23, 44.08], [-14.72, -2.52, 42.75], [-10.61, -1.15, 42.75], [-11.28, -6.02, 40.99], [-12.67, -1.84, 40.98], [-13.35, 0.24, 39.24], [-11.98, -3.91, 39.24], [-9.9, -3.23, 37.89], [-14.05, -4.62, 37.89], [-10.58, -1.13, 36.56], [-14.76, -2.54, 36.56], [-12.67, -1.84, 34.8], [-11.28, -6.02, 34.8], [-11.97, -3.95, 33.05], [-13.36, 0.27, 33.05], [-14.05, -4.63, 31.7], [-9.9, -3.23, 31.71], [-14.76, -2.54, 30.4], [-10.6, -1.14, 30.36], [-11.31, -5.91, 28.56], [-12.73, -1.76, 28.66], [-13.45, 0.3, 26.92], [-11.98, -3.74, 26.86], [-13.98, -5.01, 26.12], [-4.39, -6.02, 48.93], [-5.08, -3.7, 48.93], [-9.21, -5.55, 48.93], [-7.14, -4.63, 47.22], [-5.76, -8.81, 47.14], [-6.44, -6.72, 45.42], [-7.84, -2.53, 45.41], [-8.52, -7.41, 44.08], [-4.38, -6.02, 44.08], [-9.2, -5.31, 42.75], [-5.09, -3.94, 42.75], [-5.76, -8.81, 40.99], [-7.14, -4.63, 40.98], [-7.82, -2.55, 39.24], [-6.46, -6.7, 39.24], [-4.38, -6.02, 37.89], [-8.52, -7.41, 37.89], [-5.05, -3.92, 36.56], [-9.23, -5.33, 36.56], [-7.14, -4.63, 34.8], [-5.76, -8.81, 34.8], [-6.44, -6.74, 33.05], [-7.84, -2.52, 33.05], [-8.52, -7.41, 31.7], [-4.38, -6.02, 31.71], [-9.22, -5.34, 30.39], [-5.08, -3.93, 30.39], [-5.73, -8.95, 28.59], [-7.11, -4.76, 28.67], [-8.03, -2.84, 26.87], [-6.14, -6.71, 26.93], [-8.43, -7.19, 26.1], [-7.15, 2.35, 48.93], [-13.36, -6.49, 48.93], [-11.97, 2.82, 48.93], [-9.9, 3.74, 47.22], [-8.52, -0.44, 47.14], [-9.2, 1.65, 45.42], [-16.13, -5.32, 45.41], [-11.28, 0.95, 44.08], [-7.14, 2.35, 44.08], [-11.96, 3.06, 42.75], [-13.38, -6.73, 42.75], [-8.52, -0.44, 40.99], [-9.9, 3.74, 40.98], [-16.11, -5.34, 39.24], [-9.22, 1.67, 39.24], [-7.14, 2.35, 37.89], [-11.28, 0.95, 37.89], [-13.34, -6.71, 36.56], [-11.99, 3.04, 36.56], [-9.9, 3.74, 34.8], [-8.52, -0.44, 34.8], [-9.2, 1.63, 33.05], [-16.12, -5.31, 33.05], [-11.28, 0.95, 31.7], [-7.14, 2.35, 31.71], [-11.94, 3.04, 30.41], [-13.34, -6.71, 30.37], [-8.5, -0.56, 28.54], [-9.85, 3.63, 28.66], [-16.28, -5.59, 26.9], [-8.93, 1.69, 26.86], [-11.18, 0.94, 26.14], [-1.63, -0.44, 48.93], [-7.84, -9.28, 48.93], [-6.45, 0.03, 48.93], [-4.38, 0.95, 47.22], [-3.0, -3.23, 47.14], [-3.68, -1.14, 45.42], [-10.6, -8.11, 45.41], [-5.76, -1.84, 44.08], [-1.62, -0.44, 44.08], [-6.44, 0.27, 42.75], [-7.85, -9.52, 42.75], [-3.0, -3.23, 40.99], [-4.38, 0.95, 40.98], [-10.58, -8.13, 39.24], [-3.69, -1.12, 39.24], [-1.62, -0.44, 37.89], [-5.76, -1.83, 37.89], [-7.82, -9.5, 36.56], [-6.47, 0.25, 36.56], [-4.38, 0.95, 34.8], [-3.0, -3.23, 34.8], [-3.68, -1.16, 33.05], [-10.6, -8.1, 33.05], [-5.76, -1.84, 31.7], [-1.62, -0.44, 31.71], [-6.46, 0.26, 30.36], [-7.84, -9.5, 30.4], [-3.0, -3.12, 28.63], [-4.41, 1.1, 28.65], [-10.64, -8.04, 26.82], [-3.6, -0.92, 26.93], [-5.83, -1.85, 26.86]], "largest_force_eV_per_A": 0.021}, "notes_on_the_results": {"known_limit": "Our DFT code often warns that a k-mesh, which is shifted off Γ, lacks the crystal's symmetry. For 107 bulk crystals with that warning, the HSE06 gaps were within 0.1 eV of VASP's. Its effect on the slabs is untested. ", "warnings": ["Cu₂CdSnTe₄'s bare levels, and so the dipole, are those of its partly filled plane, and may be far from a real surface's. So may the line-up, where the crystals hardly bond.", "The joined cell has rearranged, moving an atom of Cu in Cu₂CdSnTe₄ by 1.3 Å, and another search could end elsewhere.", "Alone, the slab of Cu₂CdSnTe₄ has rearranged, moving an atom of Cu by 1.4 Å. Its bare levels are that slab's, and the work is measured against it."]}, "run_times": ["structure search with the learned potential PET-MAD and D3 (248 atoms): 545 s on 16 vCPUs (AMD EPYC).", "r²SCAN+rVV10 potentials and edges of a bulk crystal in our DFT code, 2 runs (6 to 8 atoms): 4 to 8 s each on 16 vCPUs (AMD EPYC).", "HSE06 band edges of a bulk crystal in our DFT code, 2 runs (6 to 8 atoms): 7 to 22 s each on 16 vCPUs (AMD EPYC, Intel Xeon).", "r²SCAN+rVV10 relaxation of a slab in our DFT code, 3 runs (120 to 248 atoms): 82 to 888 s each on 16 vCPUs (AMD EPYC, Intel Xeon).", "r²SCAN+rVV10 single point of a slab in our DFT code, 3 runs (120 to 248 atoms): 121 to 345 s each on 16 vCPUs (AMD EPYC, Intel Xeon)."]}